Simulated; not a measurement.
{"property": "nucleation of a metal on a surface: a small cluster, flat against heaped", "metal": "Cu", "atoms": 4, "substrate": "TiN(111), with a full layer of O in the places of the next N, and H on one O in three", "series": ["Cu clusters on TiN(111), with a full layer of O in the places of the next N, and H on one O in three, by the number of atoms", "Clusters of 4 atoms on TiN(111), with a full layer of O in the places of the next N, and H on one O in three, by the metal", "Clusters of 4 Cu atoms, by the substrate"], "slab": "The slab was cut from the bulk crystal, with 7 atomic layers, of which 4 are Ti. The lowest 3 are held at the bulk's places. A held layer of O covers its back. Its cell has 112 atoms. The full, ordered layer is an idealised ending.", "method": "Plane-wave PAW DFT, with a dipole correction, a 3×3 k-mesh and 0.15 eV of Gaussian smearing, from which the energies are extrapolated to none. r²SCAN+rVV10 (cutoff 570 eV) chose the structures. RPBE (510 eV) and PBEsol (510 eV) relaxed those again wherever they give a value, with no wider search. All are on r²SCAN+rVV10's lattice. In the DFT code each final energy had a search for lower electronic states with collinear spins, which doesn't try every magnetic order. There is no spin–orbit, zero-point or thermal term, and no vibrations were calculated. The free atom is in each method's lowest state, which needn't be the real atom's.", "search": "The learned potentials PET-MAD-S v1.6.0 and PET-OMat-S v1.0.0 (with D3) and a third one relaxed 450 random, grown and altered starts, and any that split or came within 4.3 Å of its periodic image was dropped. r²SCAN+rVV10 at 450 eV on a 2×2 k-mesh shifted off Γ began to relax 11 of their low structures, and went on with 5, of which 2 had the full settings. A potential also chose some of the relaxations' steps, but every structure here ends on DFT's own forces (at most 0.06 eV/Å, or 0.08 in the other relaxed methods). In RPBE the lone adatom is a lower one, at another site or spin than the one that is printed, from a separate search for its diffusion in the same cell. The clusters had no such search, so that is left out of the agreement on the binding's sign.", "definitions": "A cluster is heaped if an atom sits on top of others, or stands over 1.2 Å above one and clearly further from the slab, so an upright one counts. Any other is called flat, and can be tilted, puckered or even three-dimensional. Either may be a saddle. One under which a bond of the slab has parted counts apart, as reacted. Reactions, alloying and defects weren't searched for. But for their difference, the energies are of the lower of flat and heaped, and a positive binding is a gain.", "known_errors": "This method missed our own marks against measurements. In r²SCAN+rVV10, dimers' binding on metals had a median error of 47% (0.09 eV; always guessing the measured median gives 34%), too strong in 6 of 14, with the right sign in 10 of 11 changes over 0.1 eV. Lone atoms' binding, nearly all on metals, had a median error of 26% (0.53 eV; always guessing the measured median gives 15%), too strong in 21 of 26, with the right sign in 48 of 62 changes over 0.1 eV. Whether the flat cluster of six is the lower gave the observed wetting in 50 of 59 pairs, and wrongly said 'wets' in 9 and 'does not wet' in 0, while guessing that metals alone are wetted gets 50. No nitride, silica or passivated face was among these. A search of twice the effort from another seed, on 25 random pairs of this sort, ended over 0.1 eV lower for 8 of 129 structures and as much higher for 1 (by at most 1.2 eV, or 11% of that one's binding against free atoms). It found 6 forms that the first hadn't, and missed 3. With a denser mesh (and a metal one layer thicker) or a wider sheet, the binding per atom of 12 clusters of four against free atoms moved by at most 0.09 eV (2%). Heaped less flat moved by at most 0.11 eV (10% of its mean size), but for one case whose new search missed the lowest heap, by 2.0 eV.", "doubts": ["Some of these results are doubtful; see the notes after them."], "note": "Its flat form's atoms differ in height by 1.2 Å, so that form isn't a level layer.", "energies_eV": {"heaped less flat, for the whole cluster (positive if flat is lower)": {"r²SCAN+rVV10": -1.45, "RPBE": -1.08, "PBEsol": -1.35}, "binding per atom, against lone adatoms": {"r²SCAN+rVV10": 1.15, "RPBE": 1.09, "PBEsol": 1.08}, "binding of the last atom, against a lone adatom": {"r²SCAN+rVV10": 1.34, "RPBE": 0.97, "PBEsol": 1.21}, "energy per atom over the bulk metal": {"r²SCAN+rVV10": 1.76, "RPBE": 1.46, "PBEsol": 1.75}, "binding per atom, against free atoms": {"r²SCAN+rVV10": 2.37, "RPBE": 1.58, "PBEsol": 2.32}, "binding against two clusters, of 2 and 2 atoms": {"r²SCAN+rVV10": 1.76, "RPBE": 0.8, "PBEsol": 1.57}}, "agreement_on_the_sign": {"heaped less flat, for the whole cluster (positive if flat is lower)": "all 3 methods agree", "binding per atom, against lone adatoms": "all 2 methods agree"}, "structures_in_r²SCAN+rVV10": {"surface_cell_ang": [[10.35, 0.0], [-5.17, 8.96]], "flat": {"shape": "planar", "raised_atoms": 0, "distances_between_neighbours_ang": [2.36, 2.37, 2.45], "each_atom's_nearest_in_the_slab_ang": ["H 1.90", "O 2.01", "O 1.98, H 2.01", "O 1.97"], "heights_over_the_clean_slab's_highest_atom_but_H_ang": [2.85, 1.86, 1.63, 1.64], "largest_move_of_a_slab_atom_but_H_ang": 0.13, "bader_charge_e": 0.57, "atoms'_Hirshfeld_moments_muB": [0.0, 0.0, 0.0, 0.0], "moment_of_the_cell_muB": 0.0, "work_function_eV": 4.46, "binding_within_the_cluster_lifted_off_and_frozen_eV": 5.32, "binding_of_that_frozen_cluster_to_the_slab_eV": 2.72, "distance_to_its_periodic_image_ang": 5.6, "atoms_from_its_middle_ang": ["Cu -1.04 0.60 0.85", "Cu 0.90 -0.52 -0.13", "Cu -2.81 1.60 -0.36", "Cu 2.94 -1.68 -0.36"], "nearest_slab_atoms_ang": ["H -1.13 0.72 -1.04", "O 3.92 -2.19 -1.99", "O -3.77 2.25 -1.98", "O 1.33 -0.69 -2.09", "O -1.16 0.76 -2.09", "H 1.35 -3.60 -1.02", "H 3.84 0.75 -1.01", "Ti -2.99 0.76 -3.14", "Ti 2.24 -2.16 -3.16", "O 1.35 -3.70 -1.99", "O -3.80 -0.72 -2.10", "O 3.93 0.78 -1.98", "O -1.21 3.75 -2.09", "Ti -0.34 -0.78 -3.17", "O -1.21 -2.20 -2.12"]}, "heaped": {"shape": "three-dimensional", "raised_atoms": 1, "distances_between_neighbours_ang": [2.25, 2.35, 2.36, 2.41, 2.41], "each_atom's_nearest_in_the_slab_ang": ["O 1.93", "H 2.36", "O 1.86", "O 1.92"], "heights_over_the_clean_slab's_highest_atom_but_H_ang": [1.79, 3.15, 1.73, 1.78], "largest_move_of_a_slab_atom_but_H_ang": 0.1, "bader_charge_e": 0.69, "atoms'_Hirshfeld_moments_muB": [0.2, 0.2, 0.1, 0.2], "moment_of_the_cell_muB": 0.8, "work_function_eV": 3.77, "binding_within_the_cluster_lifted_off_and_frozen_eV": 6.49, "binding_of_that_frozen_cluster_to_the_slab_eV": 3.0, "distance_to_its_periodic_image_ang": 6.5, "atoms_from_its_middle_ang": ["Cu 0.78 1.79 -0.32", "Cu -0.55 0.32 1.04", "Cu 0.95 -0.56 -0.38", "Cu -1.18 -1.56 -0.33"], "nearest_slab_atoms_ang": ["O 1.31 -0.75 -2.20", "O -1.34 -2.22 -2.13", "O 1.25 2.26 -2.13", "H -1.29 0.74 -1.17", "O -1.34 0.78 -2.15", "Ti -0.44 -0.78 -3.30", "Ti -0.44 2.33 -3.27", "H 3.83 0.78 -1.15", "H 1.26 -3.72 -1.15", "Ti 2.08 0.78 -3.29"]}}, "lone_adatom": {"binding_against_the_free_atom_eV": {"r²SCAN+rVV10": 1.22, "RPBE": 0.49, "PBEsol": 1.25}, "in_r²SCAN+rVV10": {"each_atom's_nearest_in_the_slab_ang": ["O 1.92, O 1.92"], "heights_over_the_clean_slab's_highest_atom_but_H_ang": [1.16], "largest_move_of_a_slab_atom_but_H_ang": 0.11, "bader_charge_e": 0.61, "atoms'_Hirshfeld_moments_muB": [0.0], "moment_of_the_cell_muB": 0.0, "work_function_eV": 3.15}}, "free_atom's_unpaired_electrons": {"r²SCAN+rVV10": 1.0, "RPBE": 1.0, "PBEsol": 1.0}, "bulk_metal_cohesive_energy_eV": {"r²SCAN+rVV10": 4.14, "RPBE": 3.04, "PBEsol": 4.08}, "clean_slab_in_r²SCAN+rVV10": {"work_function_eV": 3.55}, "other_runs": "Those of the lone adatom, the clean slab and the other references are in this pair's record of two atoms, and each smaller cluster's in its own.", "notes_on_the_results": {"doubts": ["The intact adatom, and at least the dimer, are only metastable.", "The lone adatom is only metastable. A separate search found one that stretches or opens a bond of the surface, and is more strongly bound by 1.24 eV in r²SCAN+rVV10 (50% of its binding) and 1.43 eV in RPBE (74% of its binding)."]}, "run_times": ["relaxations with a learned potential, and not DFT, 4 runs (116 atoms): 1 to 17 s each on one shared H100.", "search for a cluster's structures on the learned potential PET-MAD-S v1.6.0 (116 atoms): 600 s on 8 vCPUs (AMD EPYC).", "search for a cluster's structures on the learned potential PET-OMat-S v1.0.0 (116 atoms): 418 s on 8 vCPUs (AMD EPYC).", "r²SCAN+rVV10 points of a first look at a cluster (first steps chosen on PET-MAD-S v1.6.0, corrected to them), in the DFT code, 2 runs (116 atoms): 179 to 182 s each on 8 vCPUs (AMD EPYC 9755).", "r²SCAN+rVV10 points of a first look at a cluster (first steps chosen on PET-OMat-S v1.0.0, corrected to them), in the DFT code, 4 runs (116 atoms): 144 to 683 s each on 8 vCPUs (AMD EPYC 9755, Intel Xeon).", "r²SCAN+rVV10 points of a first look at a cluster, in the DFT code, 5 runs (116 atoms): 137 to 194 s each on 8 vCPUs (AMD EPYC 9755).", "r²SCAN+rVV10 points that relax a cluster (first steps chosen on PET-OMat-S v1.0.0, corrected to them), in the DFT code, 2 runs (116 atoms): 207 to 280 s each on 8 vCPUs (AMD EPYC 9755).", "r²SCAN+rVV10 points that relax a cluster, with the search for lower states (first steps chosen on PET-OMat-S v1.0.0, corrected to them), in the DFT code (116 atoms): 1,133 s on 32 vCPUs (AMD EPYC 9755).", "r²SCAN+rVV10 points that relax a cluster, with the search for lower states (first steps chosen on PET-MAD-S v1.6.0, corrected to them), in the DFT code (116 atoms): 2,484 s on 32 vCPUs (Intel Xeon).", "RPBE points that relax a cluster, with the search for lower states (first steps chosen on PET-OMat-S v1.0.0, corrected to them), in the DFT code (116 atoms): 505 s on 32 vCPUs (Intel Xeon).", "PBEsol points that relax a cluster, with the search for lower states (first steps chosen on PET-OMat-S v1.0.0, corrected to them), in the DFT code (116 atoms): 431 s on 32 vCPUs (AMD EPYC 9755).", "r²SCAN+rVV10 single points of a cluster lifted off its slab, with the search for lower states, in the DFT code, 2 runs (4 atoms): 87 to 168 s each on 8 vCPUs (AMD EPYC 9755).", "RPBE points that relax a cluster, with the search for lower states (first steps chosen on PET-MAD-S v1.6.0, corrected to them), in the DFT code (116 atoms): 706 s on 32 vCPUs (AMD EPYC).", "PBEsol points that relax a cluster, with the search for lower states (first steps chosen on PET-MAD-S v1.6.0, corrected to them), in the DFT code (116 atoms): 491 s on 32 vCPUs (Intel Xeon)."]}